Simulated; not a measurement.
{"formula": "V7Al", "space_group": "Cmmm", "property": "plasma frequency and Fermi velocity", "method": {"name": "r²SCAN", "program": "The DFT code and BoltzTraP2 26.3.1", "known_error": "In our tests on 28 metals, its plasma frequencies missed the measured ones by 13% in the median and were mostly too high, most of all in the magnets Fe and FeSn, at 1.7 and 2.6 times the measured."}, "notes": ["BoltzTraP2 interpolated the bands from 2253 irreducible k-points. The sums over the Fermi surface are at 300 K, without spin–orbit coupling. The plasma frequency is Drude's, unscreened. All electrons are taken to have one mean free path λ, which isn't calculated. Correlations that make electrons heavier are left out.", "These are the figures of the magnetic order that is given, and can change much with that order."], "caution": "The crystal's structure or ground state is in some doubt; see the notes after the results.", "values": {"plasma_frequency_eV": 3.05, "rms_fermi_velocity_1e5_m_per_s": 2.03, "resistivity_times_mean_free_path_1e-16_ohm_m2": 12.6, "lowest_plasma_frequency_eV": 2.57, "highest_plasma_frequency_eV": 3.68, "resistivity_times_mean_free_path_along_best_axis_1e-16_ohm_m2": 9.36, "resistivity_times_mean_free_path_along_worst_axis_1e-16_ohm_m2": 16.1, "spin_polarisation_of_current_percent": 15}, "structure": {"cell": {"a": 6.052, "b": 8.606, "c": 4.149}, "sites": [["V", "2a", 0, 0, 0], ["V", "4e", 0.25, 0.25, 0], ["V", "4h", 0.2225, 0, 0.5], ["V", "4j", 0, 0.2599, 0.5], ["Al", "2b", 0.5, 0, 0]], "relaxed_in": "r²SCAN", "starting_structure": "a guess, made by putting other elements into another crystal's structure, and relaxing or resizing it with learned potentials"}, "ground_state": {"method": "r²SCAN", "program": "dft", "energy_above_hull_meV_per_atom": 43, "magnetic_order": "ferrimagnetic", "kind_of_order_is_decided_in_this_method": false}, "notes_on_the_results": {"notes": ["The plasma frequency is 3.68 eV along a, 2.80 along c and 2.57 along b, with a root mean square of 3.05.", "The resistivity times λ is 9.36 × 10⁻¹⁶ Ω m² along a, 14.3 along c and 16.1 along b, with a harmonic mean of 12.6.", "The mean plasma frequency is 2.32 eV for the majority spin and 1.98 eV for the minority spin, which add in squares. In these sums the two spins have 0.50 and 0.66 states per eV and atom, with root-mean-square velocities of 2.35 and 1.75 × 10⁵ m/s. With one relaxation time, the current's spin polarisation is 15%, in favour of the majority spin.", "The remaining notes are on the crystal's structure and ground state.", "Learned potentials relaxed some other structures of this formula and put them higher, and DFT didn't calculate them, so one may still be lower.", "The magnetic order is undecided, since the lowest states are too close to rank with confidence. DFT often gives a metal weak moments that the real one lacks, so this one's may not be real."]}, "run_times": {"this_property": ["r²SCAN single point with band energies, 9 runs (8 atoms, 768 k-points, spin-polarised): from 26 s (bands at 120 k-points) to 52 s (bands at 768 k-points) on 16 vCPUs (AMD EPYC), summing to 5.6 min.", "BoltzTraP2, band interpolation and Boltzmann transport, 4 runs (8 atoms): from 6 s (14 bands, 120 irreducible k-points) to 29 s (15 bands, 2,253 irreducible k-points) on 4 vCPUs (AMD EPYC), summing to 52 s.", "Together these used 93 vCPU-minutes."]}}